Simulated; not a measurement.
{"series": "Wet etching by HF₂⁻, with 3 further water molecules: Si–H, with H or OH on the centre", "what_changes": "the number of OH groups on the centre", "about": "These values are gathered from the members' own records, and the series may have further members that aren't given here. A pair of members is compared in the methods that have both. The methods disagree on it if two put it in opposite orders, each by more than any stated margin, and it's otherwise too close to tell if one is within that margin. Signs are counted likewise. A percentage is null where the mean size is within the margin. Agreement between methods doesn't show that they're right.", "quantities": [{"quantity": "the free-energy barrier at 25 °C, in kJ/mol, as the largest rise from the separate reactants, their complex or an intermediate", "methods_and_checks": ["Each cluster is a free molecule, whose name gives the bond that breaks after a dash, or as atoms 1 and 2 of its SMILES, and one step's rate isn't a film's etch rate. The functionals' values are def2-TZVPD single points by PySCF 2.15.1, in SMD water unless another continuum is named, on B3LYP-D4's structures, which a learned potential proposed, and with B3LYP-D4's vibrations. Any CCSD(T) is Psi4 1.11's DLPNO, with MP2's correction to the basis limit and ωB97M-V's solvation. The separate reactants are the cluster alone, and the etchant with its waters, each at 1 mol/L but for water, which is pure. Every method's barrier is along the path whose top is the lowest found by ωB97M-V, though it may start from a minimum beside that path, and every method's highest free energy is on that same path, which needn't be the lowest by the other methods. These calculations missed their check against measurements. ωB97M-V's barriers are 13 kJ/mol (17%) off on average for molecules in water, and order 49 of 53 clearly different pairs rightly, but its differences are about as far off as the measured ones are large. Against films' etch rates it's 27 kJ/mol (30%) off for Si, Ge and their compounds, and 44 (54%) too low for metals' oxides. It orders only 24 of 35 clear pairs of films rightly, and wrongly makes nitride faster than silica in dilute HF, and Ge slower than Si in H₂O₂."], "members": [{"member": "SiH₃–H", "note": "Associative.", "ωB97M-V": 79.3, "PBE0-D3(BJ)": 76.7, "r²SCAN-D4": 74.9, "LC-ωPBE-D3(BJ)": 82.3, "CCSD(T)": 89.3, "ωB97M-V in C-PCM": 75.4}, {"member": "SiH₂(OH)–H", "note": "Associative.", "ωB97M-V": 64.4, "PBE0-D3(BJ)": 56.8, "r²SCAN-D4": 45.0, "LC-ωPBE-D3(BJ)": 71.2, "CCSD(T)": 72.5, "ωB97M-V in C-PCM": 56.4}, {"member": "SiH(OH)₂–H", "note": "Associative.", "ωB97M-V": 63.2, "PBE0-D3(BJ)": 56.1, "r²SCAN-D4": 43.8, "LC-ωPBE-D3(BJ)": 70.6, "CCSD(T)": 70.7, "ωB97M-V in C-PCM": 56.8}, {"member": "Si(OH)₃–H", "note": "Associative.", "ωB97M-V": 65.9, "PBE0-D3(BJ)": 60.8, "r²SCAN-D4": 43.4, "LC-ωPBE-D3(BJ)": 73.7, "CCSD(T)": 73.6, "ωB97M-V in C-PCM": 61.8}], "agreement": {"margin": 4.0, "all methods": {"on_each_member's_sign": {"agree": 4, "disagree": 0}, "on_each_pair's_order": {"agree": 3, "disagree": 0, "too_close_to_tell": 3}}, "PBE0-D3(BJ) against ωB97M-V": {"on_each_member's_sign": {"agree": 4, "disagree": 0}, "on_each_pair's_order": {"agree": 3, "disagree": 0, "too_close_to_tell": 3}, "mean_difference": -5.6, "mean_absolute_difference_as_percent_of_the_mean_size": 8.2, "mean_absolute_difference_in_changes_between_members_as_percent_of_their_mean_size": 34.1}, "r²SCAN-D4 against ωB97M-V": {"on_each_member's_sign": {"agree": 4, "disagree": 0}, "on_each_pair's_order": {"agree": 3, "disagree": 0, "too_close_to_tell": 3}, "mean_difference": -16.4, "mean_absolute_difference_as_percent_of_the_mean_size": 24.1, "mean_absolute_difference_in_changes_between_members_as_percent_of_their_mean_size": 109.0}, "LC-ωPBE-D3(BJ) against ωB97M-V": {"on_each_member's_sign": {"agree": 4, "disagree": 0}, "on_each_pair's_order": {"agree": 3, "disagree": 0, "too_close_to_tell": 3}, "mean_difference": 6.25, "mean_absolute_difference_as_percent_of_the_mean_size": 9.2, "mean_absolute_difference_in_changes_between_members_as_percent_of_their_mean_size": 30.1}, "CCSD(T) against ωB97M-V": {"on_each_member's_sign": {"agree": 4, "disagree": 0}, "on_each_pair's_order": {"agree": 3, "disagree": 0, "too_close_to_tell": 3}, "mean_difference": 8.32, "mean_absolute_difference_as_percent_of_the_mean_size": 12.2, "mean_absolute_difference_in_changes_between_members_as_percent_of_their_mean_size": 15.9}, "ωB97M-V in C-PCM against ωB97M-V": {"on_each_member's_sign": {"agree": 4, "disagree": 0}, "on_each_pair's_order": {"agree": 3, "disagree": 0, "too_close_to_tell": 3}, "mean_difference": -5.6, "mean_absolute_difference_as_percent_of_the_mean_size": 8.2, "mean_absolute_difference_in_changes_between_members_as_percent_of_their_mean_size": 29.3}}}, {"quantity": "the path's highest free energy above the separate reactants at 25 °C, in kJ/mol", "methods_and_checks": ["Each cluster is a free molecule, whose name gives the bond that breaks after a dash, or as atoms 1 and 2 of its SMILES, and one step's rate isn't a film's etch rate. The functionals' values are def2-TZVPD single points by PySCF 2.15.1, in SMD water unless another continuum is named, on B3LYP-D4's structures, which a learned potential proposed, and with B3LYP-D4's vibrations. Any CCSD(T) is Psi4 1.11's DLPNO, with MP2's correction to the basis limit and ωB97M-V's solvation. The separate reactants are the cluster alone, and the etchant with its waters, each at 1 mol/L but for water, which is pure. Every method's barrier is along the path whose top is the lowest found by ωB97M-V, though it may start from a minimum beside that path, and every method's highest free energy is on that same path, which needn't be the lowest by the other methods. These calculations missed their check against measurements. ωB97M-V's barriers are 13 kJ/mol (17%) off on average for molecules in water, and order 49 of 53 clearly different pairs rightly, but its differences are about as far off as the measured ones are large. Against films' etch rates it's 27 kJ/mol (30%) off for Si, Ge and their compounds, and 44 (54%) too low for metals' oxides. It orders only 24 of 35 clear pairs of films rightly, and wrongly makes nitride faster than silica in dilute HF, and Ge slower than Si in H₂O₂."], "members": [{"member": "SiH₃–H", "ωB97M-V": 79.3, "PBE0-D3(BJ)": 76.7, "r²SCAN-D4": 74.9, "LC-ωPBE-D3(BJ)": 82.3, "CCSD(T)": 89.3, "ωB97M-V in C-PCM": 75.4}, {"member": "SiH₂(OH)–H", "ωB97M-V": 64.4, "PBE0-D3(BJ)": 56.8, "r²SCAN-D4": 45.0, "LC-ωPBE-D3(BJ)": 71.2, "CCSD(T)": 72.5, "ωB97M-V in C-PCM": 56.4}, {"member": "SiH(OH)₂–H", "ωB97M-V": 63.2, "PBE0-D3(BJ)": 56.1, "r²SCAN-D4": 43.8, "LC-ωPBE-D3(BJ)": 70.6, "CCSD(T)": 70.7, "ωB97M-V in C-PCM": 56.8}, {"member": "Si(OH)₃–H", "ωB97M-V": 65.9, "PBE0-D3(BJ)": 60.8, "r²SCAN-D4": 43.4, "LC-ωPBE-D3(BJ)": 73.7, "CCSD(T)": 73.6, "ωB97M-V in C-PCM": 61.8}], "agreement": {"margin": 4.0, "all methods": {"on_each_member's_sign": {"agree": 4, "disagree": 0}, "on_each_pair's_order": {"agree": 3, "disagree": 0, "too_close_to_tell": 3}}, "PBE0-D3(BJ) against ωB97M-V": {"on_each_member's_sign": {"agree": 4, "disagree": 0}, "on_each_pair's_order": {"agree": 3, "disagree": 0, "too_close_to_tell": 3}, "mean_difference": -5.6, "mean_absolute_difference_as_percent_of_the_mean_size": 8.2, "mean_absolute_difference_in_changes_between_members_as_percent_of_their_mean_size": 34.1}, "r²SCAN-D4 against ωB97M-V": {"on_each_member's_sign": {"agree": 4, "disagree": 0}, "on_each_pair's_order": {"agree": 3, "disagree": 0, "too_close_to_tell": 3}, "mean_difference": -16.4, "mean_absolute_difference_as_percent_of_the_mean_size": 24.1, "mean_absolute_difference_in_changes_between_members_as_percent_of_their_mean_size": 109.0}, "LC-ωPBE-D3(BJ) against ωB97M-V": {"on_each_member's_sign": {"agree": 4, "disagree": 0}, "on_each_pair's_order": {"agree": 3, "disagree": 0, "too_close_to_tell": 3}, "mean_difference": 6.25, "mean_absolute_difference_as_percent_of_the_mean_size": 9.2, "mean_absolute_difference_in_changes_between_members_as_percent_of_their_mean_size": 30.1}, "CCSD(T) against ωB97M-V": {"on_each_member's_sign": {"agree": 4, "disagree": 0}, "on_each_pair's_order": {"agree": 3, "disagree": 0, "too_close_to_tell": 3}, "mean_difference": 8.32, "mean_absolute_difference_as_percent_of_the_mean_size": 12.2, "mean_absolute_difference_in_changes_between_members_as_percent_of_their_mean_size": 15.9}, "ωB97M-V in C-PCM against ωB97M-V": {"on_each_member's_sign": {"agree": 4, "disagree": 0}, "on_each_pair's_order": {"agree": 3, "disagree": 0, "too_close_to_tell": 3}, "mean_difference": -5.6, "mean_absolute_difference_as_percent_of_the_mean_size": 8.2, "mean_absolute_difference_in_changes_between_members_as_percent_of_their_mean_size": 29.3}}}]}